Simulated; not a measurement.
{"formula": "Cu2MgF8", "space_group": "P2_1/c", "property": "effective masses", "method": {"name": "r²SCAN without spin–orbit coupling or phonons, as the bare bands' conductivity masses, averaged over each edge's carriers at 300 K", "program": "The DFT code and BoltzTraP2 26.3.1"}, "notes": ["A carrier's mass is the harmonic mean over directions.", "The distance to the next band is the least at one k-point, among the states within 0.1 eV of the edge.", "Values are capped at 50 mₑ. A heavier mass is only rough, and the interpolation's noise can make it far too light.", "Coordinates of k are in the reciprocal axes of the conventional cell.", "The remaining notes are on the crystal's structure and ground state.", "In our tests on oxides and fluorides of Cu or Ag that is beyond divalent, the gap in r²SCAN was typically 45 to 65% narrower than HSE06's, which may itself be too wide."], "caution": "Some of these results are doubtful; see the notes after them.", "values": {"electron_mass_mₑ": 2.1, "electron_masses_by_direction_mₑ": {"at 26° from [101]": 1.0, "at 12° from [10−1]": 2.2, "along b": 34}, "electron_density_of_states_mass_mₑ": 3.6, "effective_density_of_conduction_states_at_300_K_per_cm3": 1.7e+20, "conduction_bottom_at": "zone-boundary point k = (0.5, 0, 0)", "distance_to_the_next_conduction_band_eV": 0.0, "hole_mass_mₑ": 4.3, "hole_masses_by_direction_mₑ": {"along b": 1.5, "at 20° from [101]": 32, "at 18° from [10−1]": "over 50"}, "hole_density_of_states_mass_mₑ": 19, "effective_density_of_valence_states_at_300_K_per_cm3": 2e+21, "valence_top_at": "near k = (0.5, 0.45, 0)", "distance_to_the_next_valence_band_eV": 0.0}, "structure": {"cell": {"a": 5.276, "b": 4.951, "c": 10.578, "beta": 108.86}, "sites": [["Cu", "4e", 0.3718, 0.2399, 0.3153], ["Mg", "2a", 0, 0, 0], ["F", "4e", 0.0861, 0.1994, 0.1735], ["F", "4e", 0.1711, 0.2234, 0.4199], ["F", "4e", 0.3404, 0.7127, 0.5447], ["F", "4e", 0.4288, 0.7468, 0.288]], "relaxed_in": "r²SCAN", "starting_structure": "a guess, made by putting other elements into another crystal's structure, and relaxing or resizing it with learned potentials"}, "ground_state": {"method": "r²SCAN", "program": "dft", "energy_above_hull_meV_per_atom": 103, "magnetic_order": "none"}, "notes_on_the_results": {"notes": ["Holes, whose edge lies at a point near k = (0.5, 0.45, 0): 1.52 mₑ along b, 32.3 at 20° from [101] and over 200 at 18° from [10−1], with a harmonic mean of 4.31. Their density-of-states mass, with all bands and valleys, is 18.7 mₑ. At the edge's own wavevector, the next band lies 0.04 eV lower. Among the states within 0.1 eV of the edge, that vertical distance falls to zero.", "The gap of these bands, 1.16 eV, is well under HSE06's with spin–orbit coupling, 3.40, but HSE06 can overstate the gaps of such compounds, so either may be the nearer.", "The remaining notes are on the crystal's structure and ground state.", "Learned potentials relaxed some other structures of this formula and put them higher, and DFT didn't calculate them, so one may still be lower."], "on_the_method": {"known_error": "We have no test on bands as narrow as its holes', whose masses depend strongly on the functional, and whose real carriers often hop as small polarons."}}, "run_times": {"this_property": ["r²SCAN single point with band energies, 6 runs (22 atoms, 40 k-points): from 9 s (bands at 60 k-points) to 22 s (bands at 320 k-points) on 16 vCPUs (AMD EPYC), summing to 97 s.", "r²SCAN single point with band energies (22 atoms, 40 k-points, bands at 1 k-point): 11 s on 4 vCPUs (AMD EPYC).", "BoltzTraP2, band interpolation and Boltzmann transport (22 atoms, 10 bands, 696 irreducible k-points): 32 s on 4 vCPUs (AMD EPYC).", "Together these used 29 vCPU-minutes."]}}